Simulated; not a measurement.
{"title": "Diffusion of Cl through Ir, as an interstitial", "series": ["Cl in elemental metals, between the sites", "Light impurities in Ir, between the sites"], "method": "Plane-wave PAW DFT in VASP 6.6.1, in a neutral periodic cell of the ideal crystal, of fixed size, with no spin–orbit coupling. The supercells have no spin, though PBEsol tested the guest's main structures for a moment. The learned potentials PET-OMat-S 1.0 and PET-MAD-S 1.6 proposed structures and shaped the optimiser's steps, and give none of the values. r²SCAN relaxed them with quicker settings: a coarse 2×2×2 k-mesh, a smearing of 0.2 eV, a cutoff of 400 eV, and softer PAW datasets, some with fewer semicore shells. Those also gave the guest's force constants, by central differences with the host held still. Its final energies are single points at 500 eV, with the recommended or harder datasets, on a 5×5×5 mesh in the coarse mesh's density (Harris's energy), extrapolated from a smearing of 0.1 eV to none. For those each structure was given any symmetry that it had within 0.1 Å, and stretched to those datasets' lattice, which was relaxed at 800 eV. r²SCAN+rVV10, PBEsol and RPBE gave single points at those structures on the coarse mesh, stretched to each one's own lattice (for r²SCAN+rVV10 only to first order, by the pressure), and take r²SCAN's correction for the mesh and its force constants. Each relaxed its own gases and elements.", "search": "Between them the potentials found 6 forms and tried 40 paths. r²SCAN's runs on those that could matter numbered 3 for single points, 1 for relaxations and 1 for searches for saddles. Each new saddle that converged was followed down to its ends. Twenty random cases were searched again, harder and from another seed but with the same potentials. They gave no path that was over 0.02 eV (1%) lower. The guest may push out a host atom that stays near, but the crystal has no other defect. In a real film, grain boundaries are often much faster than the lattice.", "definitions": "A migration barrier is the highest saddle of the lowest path found on which the guest can travel without end in those directions, over its lowest form. Directions are on the conventional cell's three axes. The diffusivity is a lone interstitial's, from harmonic transition-state theory for each hop found, summed over the crystal's network of them. It counts only the guest's own vibrations, and leaves out the host's, tunnelling, recrossing, expansion, melting and changes of phase. The theory fails where a barrier is under a few kT, and an error of 0.1 eV is 0.75 decades at 400 °C. The activation energy and D₀ are those of the tangent to ln D against 1/kT. The permeability is the interstitials' steady flux times a film's thickness, with 1 bar of each named gas on one side and no guest on the other. It assumes a dilute solution, surfaces in equilibrium with the gases, and that no compound of the guest forms, so under a reactive gas it's only a coefficient, to be scaled down to the guest's real activity. A relaxation volume is the defect's swelling of the crystal at a fixed shape: the rise in the cell's pressure times its volume, over the bulk modulus for an even scaling of the perfect crystal. A free crystal's can differ much where the crystal is anisotropic or its atoms shift under pressure, and a small one even in sign. The strain energy is roughly what the even swelling would release, and hasn't been taken off.", "known_errors": "We found no sound measurement for this sort of guest and host, so these values are unchecked. In tests, a still finer mesh moved barriers by up to 0.04 eV (3%) in eight cases, harder datasets at 600 eV by up to 0.01 eV (1%) in six, and a self-consistent density by as much in five. The fine mesh's own correction can be 0.2 eV (about 10%), so the path that the coarse one chose may not be quite the lowest. The cell's size wasn't tested. Relaxation volumes come from the coarse mesh, and were up to 12% off for five interstitials, and probably about 20% for copper's vacancy, though one doubtful test gave 50%. A hop that seemed to lie well under the highest had only one single point, which can miss its top.", "doubts": ["Some of these results are doubtful; see the notes after them."], "host": {"name": "Ir", "structure": "face-centred cubic", "space_group": "Fm-3m (225)", "r²SCAN lattice constants, Å": [3.853, 3.853, 3.853], "r²SCAN bulk modulus, under a uniform stretch with no relaxation, GPa": 378, "supercell": "108 sites, about 12 Å or more from their images"}, "traps": "In r²SCAN, a vacancy binds this guest by 5.51 eV. With vacancies in equilibrium, r²SCAN has only about 10^-31 of the guests as interstitials at 400 °C. So a measured diffusivity would be that much lower, unless the guest moves faster with vacancies, which wasn't calculated. Such traps lower the effective diffusivity, but not the steady permeation by interstitials.", "values": {"migration barrier in all three dimensions, eV": {"static": {"r²SCAN": 2.1, "r²SCAN+rVV10": 2.11, "PBEsol": 1.99, "RPBE": 1.9}, "with zero-point energies": {"r²SCAN": 2.07, "r²SCAN+rVV10": 2.08, "PBEsol": 1.96, "RPBE": 1.87}}, "agreement": "r²SCAN, r²SCAN+rVV10, PBEsol and RPBE put the lowest static barrier from 1.90 to 2.11 eV, a spread of 10% of r²SCAN's value.", "diffusivity": {"log₁₀ D, with D in m²/s": {"100 °C": {"r²SCAN": -34.6, "r²SCAN+rVV10": -34.8, "PBEsol": -33.1, "RPBE": -31.8}, "400 °C": {"r²SCAN": -22.0, "r²SCAN+rVV10": -22.1, "PBEsol": -21.1, "RPBE": -20.5}, "800 °C": {"r²SCAN": -16.1, "r²SCAN+rVV10": -16.2, "PBEsol": -15.6, "RPBE": -15.2}}, "activation energy at 400 °C, eV": {"r²SCAN": 2.1, "r²SCAN+rVV10": 2.11, "PBEsol": 1.98, "RPBE": 1.89}, "log₁₀ D₀ at 400 °C, with D₀ in m²/s": {"r²SCAN": -6.3, "r²SCAN+rVV10": -6.3, "PBEsol": -6.3, "RPBE": -6.3}}, "log₁₀ of the permeability, in atoms m⁻¹ s⁻¹": {"under Cl₂": {"100 °C": {"r²SCAN": -123.1, "r²SCAN+rVV10": -122.8, "PBEsol": -121.5, "RPBE": -120.0}, "400 °C": {"r²SCAN": -60.5, "r²SCAN+rVV10": -60.3, "PBEsol": -59.5, "RPBE": -58.8}, "800 °C": {"r²SCAN": -31.4, "r²SCAN+rVV10": -31.3, "PBEsol": -30.8, "RPBE": -30.3}}, "under HCl and H₂": {"100 °C": {"r²SCAN": -136.4, "r²SCAN+rVV10": -136.0, "PBEsol": -134.2, "RPBE": -132.5}, "400 °C": {"r²SCAN": -68.0, "r²SCAN+rVV10": -67.8, "PBEsol": -66.8, "RPBE": -65.9}, "800 °C": {"r²SCAN": -36.3, "r²SCAN+rVV10": -36.1, "PBEsol": -35.5, "RPBE": -34.9}}}}, "the lowest form, in r²SCAN": {"form": "The guest lies 1.67 Å from the nearest site, which is one of Ir.", "guest's nearest atoms' distances, Å": {"Ir": [2.08, 2.08, 2.08, 2.08]}, "guest's Bader charge, e": -0.28, "guest's Bader volume, Å³": 10.4, "quanta of the guest's vibrations, meV": [64, 64, 64], "relaxation volume, Å³": 23.0, "strain energy of the fixed cell, eV": 0.4, "atoms around the guest (x y z from it, Å)": "Ir 1.20 1.20 1.20; Ir -1.20 -1.20 1.20; Ir 1.20 -1.20 -1.20; Ir -1.20 1.20 -1.20; Ir 0.96 0.96 -2.91; Ir -0.96 -0.96 -2.91; Ir 0.96 -0.96 2.91; Ir -0.96 0.96 2.91; Ir -2.91 0.96 0.96; Ir 2.91 -0.96 0.96; Ir 0.96 -2.91 0.96; Ir -0.96 2.91 0.96; Ir -2.91 -0.96 -0.96; Ir 2.91 0.96 -0.96; Ir 0.96 2.91 -0.96; Ir -0.96 -2.91 -0.96"}, "the highest saddle for travel in all three dimensions, in r²SCAN": {"on a hop in which": "the guest moves 1.67 Å", "form": "The guest lies 1.6 Å from the nearest site, which is one of Ir.", "guest's nearest atoms' distances, Å": {"Ir": [2.06, 2.06, 2.06, 2.59, 2.6, 2.6, 2.6]}, "guest's Bader charge, e": -0.39, "guest's Bader volume, Å³": 10.5, "quanta of the guest's vibrations across the path, meV": [66, 66], "relaxation volume, Å³": 23.4, "strain energy of the fixed cell, eV": 0.42, "atoms around the guest (x y z from it, Å)": "Ir -0.64 -0.64 1.85; Ir 1.85 -0.64 -0.64; Ir -0.64 1.85 -0.64; Ir 1.49 1.49 1.49; Ir -0.50 -0.50 -2.50; Ir -2.50 -0.50 -0.50; Ir -0.50 -2.50 -0.50; Ir 1.44 1.44 -2.42; Ir -2.42 1.44 1.44; Ir 1.44 -2.42 1.44"}, "path": {"about": "These hops can be repeated without end, with any steps between forms that differ by under 0.35 Å, which are taken to have no barrier and aren't listed. Energies here are r²SCAN's with the quicker settings, which can be 0.1 eV or more off, over form A, which is the lowest. A form with no energy wasn't fully relaxed in DFT, and its shape may be a learned potential's.", "forms": {"A": {"energy, eV": 0.0, "form": "The guest lies 1.67 Å from the nearest site, which is one of Ir.", "guest's nearest atoms' distances, Å": {"Ir": [2.08, 2.08, 2.08, 2.08]}}, "B": {"energy, eV": null, "form": "The guest lies 1.92 Å from the nearest site, which is one of Ir.", "guest's nearest atoms' distances, Å": {"Ir": [2.21, 2.21, 2.21, 2.21, 2.21, 2.21]}}}, "hops": [{"from": "A", "to": "B", "in which": "the guest moves 1.67 Å", "top, eV": 2.08}, {"from": "B", "to": "A", "in which": "the guest moves 1.67 Å", "top, eV": 2.08}]}, "notes_on_the_results": {"doubts": ["The fixed cell holds 0.40 eV of strain with the lowest interstitial, and in a larger one its energy would probably be lower by half of that or more.", "The fixed cell holds 0.42 eV of strain with the highest saddle, and in a larger one its energy would probably be lower by half of that or more."]}, "run_times": ["a perfect crystal, relaxed in r²SCAN in VASP, 3 runs (1 atoms): 59 to 123 s each on 32 vCPUs (AMD EPYC, Intel Xeon).", "a perfect crystal, relaxed in PBEsol in VASP, 2 runs (1 atoms): 42 to 45 s each on 32 vCPUs (AMD EPYC).", "a perfect crystal, relaxed in RPBE in VASP, 2 runs (1 atoms): 52 to 57 s each on 32 vCPUs (AMD EPYC).", "a perfect crystal, relaxed in r²SCAN+rVV10 in VASP, 2 runs (1 atoms): 91 to 92 s each on 32 vCPUs (AMD EPYC).", "a reference gas, relaxed in r²SCAN in VASP, with its vibrations, 3 runs (2 atoms): 197 to 272 s each on 16 vCPUs (AMD EPYC).", "a reference gas, relaxed in PBEsol in VASP, with its vibrations, 3 runs (2 atoms): 118 to 195 s each on 16 vCPUs (AMD EPYC).", "a reference gas, relaxed in RPBE in VASP, with its vibrations, 3 runs (2 atoms): 90 to 118 s each on 16 vCPUs (AMD EPYC).", "a reference gas, relaxed in r²SCAN+rVV10 in VASP, with its vibrations, 3 runs (2 atoms): 550 to 918 s each on 16 vCPUs (AMD EPYC).", "single points in r²SCAN and r²SCAN+rVV10 in VASP, with Bader charges by critic2, and r²SCAN's levels on the fine mesh, 3 runs (108 to 109 atoms): 1,777 to 2,873 s each on 32 vCPUs (AMD EPYC, Intel Xeon).", "a PBEsol single point in VASP, on the coarse mesh, 3 runs (108 to 109 atoms): 671 to 879 s each on 16 vCPUs (AMD EPYC, Intel Xeon).", "a RPBE single point in VASP, on the coarse mesh, 3 runs (108 to 109 atoms): 591 to 1,104 s each on 16 vCPUs (AMD EPYC, Intel Xeon).", "a search for forms and paths with the learned potential PET-OMat-S 1.0, which only proposes structures (109 atoms): 255 s on 8 vCPUs (AMD EPYC).", "a search for forms and paths with the learned potential PET-MAD-S 1.6, which only proposes structures (109 atoms): 746 s on 8 vCPUs (AMD EPYC).", "the choice of the next runs, with any further paths from the learned potential PET-OMat-S 1.0, 3 runs: 2 s each on 4 vCPUs (AMD EPYC).", "a r²SCAN single point in VASP, to screen a proposed structure, 3 runs (109 atoms): 782 to 1,248 s each on 16 vCPUs (AMD EPYC, Intel Xeon).", "a r²SCAN relaxation in VASP, with the guest's force constants (109 atoms): 2,171 s on 32 vCPUs (Intel Xeon).", "a r²SCAN search for a saddle in VASP, with the guest's force constants and a descent to its ends (109 atoms): 6,864 s on 32 vCPUs (AMD EPYC).", "PBEsol single points in VASP, with and without spin, 2 runs (109 atoms): 2,408 to 2,857 s each on 16 vCPUs (AMD EPYC)."]}